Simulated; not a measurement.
{"material": "P-4m2 HgCdTe₂(100) [zincblende (110)] on Pm-3m SrTiO₃(110)", "family": "junctions of semiconductors and insulators", "design": {"substrate": "SrTiO3", "film": "HgCdTe2", "fit": 1}, "method": "One abrupt interface between two stoichiometric slabs in vacuum, at 0 K, with the film strained to the substrate. Indices are on the axes of each space group's standard setting. Each crystal was relaxed beforehand in r²SCAN+rVV10 in VASP. The learned potential PET-MAD ranked its faces and endings, and with D3 chose the arrangement, and but for magnetic metals and some other magnets set the film's thinning and inner displacements and each slab's far face, which DFT holds as they are. r²SCAN+rVV10 in our DFT code (PAW, 480 eV, dipole correction) relaxed up to 6 Å on each side of the interface, and the same atoms of each slab alone, for up to three pairs of endings. The values are those of the pair with the highest work of separation less the cost of its two cuts, which is the potential's less what the bare slabs gain in DFT. Band edges are those of the unstrained bulk crystals in HSE06, plus any spin–orbit shift from r²SCAN in VASP, lined up by the atoms' potentials in each slab's middle, and followed to the interface along any field there.", "check_against_measurements": {"summary": "The valence offsets were compared with published measurements on 103 pairs, whatever face was measured, and the conduction offsets on 40, many of them derived from measured gaps. They were 0.91 and 0.93 eV off (root mean square). Half of the valence offsets were within 0.38 eV, but 19 missed by over 1 eV, and the worst by 3.9 eV. Sorted afterwards, those with a face that is said to be made neutral by a partly filled plane, or with a warning of a field, did no better than predicting no change, and those with a gap of over 6 eV were about 1.2 eV off. The work and the dipole are unchecked. About a fifth of the library was added after this comparison: most of its magnets, ordered alloys and semimetals, every crystal of over 24 atoms, and those with Pr, Nd or a noble gas.", "properties": {"valence offset": {"bar": "missed, with a mean error in a change of 0.92 eV, against a bar of 0.35 and 1.76 for predicting no change", "least_change_taken_as_resolved": "0.95 eV"}, "conduction offset": {"bar": "missed, with a mean error in a change of 0.70 eV, against a bar of 0.35 and 1.42 for predicting no change", "least_change_taken_as_resolved": "0.95 eV"}}}, "warnings": ["Spin–orbit coupling may close or invert HgCdTe₂'s gap, which these edges don't allow for, so they may be out by a few tenths of an eV.", "Under this face, HgCdTe₂'s ordered cell has planes with unlike shares of Hg and Cd, where a random alloy's are alike. So its bare levels and the values belong to this ordering and ending, and needn't be the alloy's.", "HgCdTe₂ is a small ordered cell, which stands for a crystal whose mixed atoms are usually disordered. Its gap and band edges may differ from a random one's by a few tenths of an eV.", "Nothing tests how far the two crystals would react in time, or whether this interface could be grown. Other faces, endings or oxygen contents can give very different values."], "caution": "Some of these results are doubtful; see the notes after them.", "substrate": {"formula": "SrTiO3", "space_group": "Pm-3m", "lattice_lengths_A": [3.902, 3.902, 3.902], "face": "(110)", "cells_in_the_ending": 1, "outer_planes_before_relaxing": "O, SrTiO at 1.4 Å, O₂ at 2.8 Å (the cut goes through a plane of O₂, and leaves it partly filled, with O)", "on_the_relaxed_bare_face": "each element's outermost atom lies at a depth of 0.0 Å for O, 1.0 Å for Ti and 1.0 Å for Sr", "hse06_gap_eV": 3.34, "r2scan_rvv10_gap_without_spin_orbit_coupling_eV": 2.27, "spin_orbit_coupling_included": true, "bare_ionisation_energy_eV": 7.16, "bare_electron_affinity_eV": 3.83}, "film": {"formula": "HgCdTe2", "space_group": "P-4m2", "lattice_lengths_A": [4.609, 4.609, 6.555], "face": "(100)", "cells_in_the_ending": 1, "outer_planes_before_relaxing": "CdTe, HgTe at 2.3 Å", "on_the_relaxed_bare_face": "each element's outermost atom lies at a depth of 0.0 Å for Te, 0.8 Å for Cd and 2.3 Å for Hg", "note": "The lattice lengths are the unstrained crystal's, and the bare levels the strained film's.", "hse06_gap_eV": 0.43, "r2scan_rvv10_gap_without_spin_orbit_coupling_eV": 0.29, "spin_orbit_coupling_included": true, "bare_ionisation_energy_eV": 5.15, "bare_electron_affinity_eV": 4.72}, "fit": "2 cells of HgCdTe₂(100) on 3 of SrTiO₃(110), with [001] along [1-11], in 64.6 Å² and 145 atoms; the film is strained by +3.7% and +3.1% in the plane and −2.8% along its normal", "values": {"valence_offset_eV": 2.41, "conduction_offset_eV": -0.5, "work_of_separation_J_per_m2": 0.39, "shortest_distance_across_A": 2.22, "interface_dipole_eV": 0.4, "alignment": "straddling (type I), with the lower conduction edge in HgCdTe₂ and the higher valence edge in HgCdTe₂"}, "standard_errors": {}, "definitions": {"valence_offset_eV": "The film's valence edge less the substrate's.", "conduction_offset_eV": "The film's conduction edge less the substrate's.", "work_of_separation_J_per_m2": "The energy to part the interface into two relaxed slabs, with the film still strained.", "shortest_distance_across_A": "The shortest distance between an atom of the substrate and one of the film.", "interface_dipole_eV": "How far joining raises the film's levels against the substrate's, from where a common vacuum level puts them."}, "search": ["the learned potential PET-MAD, with D3's dispersion, relaxed 64 placings of 2 pairs of endings, and has a work of separation of 0.41 J/m² for this one", "SrTiO₃ ends, before relaxing and in one cell of its face, in O, SrTiO at 1.4 Å, O₂ at 2.8 Å (the cut goes through a plane of O₂, and leaves it partly filled, with O)", "HgCdTe₂ ends, before relaxing and in one cell of its face, in CdTe, HgTe at 2.3 Å", "HgCdTe₂'s indices are on its ordered cell's axes, and its (100) is the (110) face of its parent zincblende"], "other_endings": ["in the same DFT with HgCdTe₂ ending in HgTe, CdTe at 2.3 Å, which ranks 0.14 J/m² behind: valence offset +1.77 eV, conduction offset −1.13 eV, dipole −0.14 eV and work of separation 0.25 J/m², with a bare ionisation energy of 5.25 eV for HgCdTe₂ and Hg–O nearest across (its joined cell's furthest atom, of Hg, moved 0.77 Å)"], "bonding": "shortest distance across 2.22 Å (Cd–O, the film's atom first); contacts within 1.17 times their covalent radii and 0.7 Å of both atoms' shortest: Cd–O 3.1 per nm² at 2.22–2.27 Å, Te–Ti 1.5 per nm² at 3.13 Å, Te–Sr 3.1 per nm² at 3.44–3.82 Å", "structure": {"cell_A": [[3.902, 5.518, 0.0], [-7.804, 5.518, 0.0], [0.0, 0.0, 56.0]], "symbols": "O Sr Ti O O O Sr Ti O O O Sr Ti O O O Sr Ti O O O Sr Ti O O O Sr Ti O O O Sr Ti O O O Sr Ti O O O Sr Ti O O O Sr Ti O O O Sr Ti O O O Sr Ti O O O Sr Ti O O O Sr Ti O O O Sr Ti O O O Sr Ti O O O Sr Ti O O O Sr Ti O O O Sr Ti O O O Sr Ti O O O Sr Ti O O Hg Te Cd Te Hg Te Cd Te Hg Te Cd Te Hg Te Cd Te Hg Te Cd Te Hg Te Cd Te Hg Te Cd Te Hg Te Cd Te Hg Te Cd Te Hg Te Cd Te", "substrate_atoms": 105, "positions_from_the_learned_potential_A": [[-5.85, 4.44, 7.55], [-3.9, 5.59, 8.63], [-1.95, 8.55, 8.58], [-3.9, 8.12, 8.45], [-1.95, 6.72, 9.87], [-1.95, 9.48, 10.13], [-3.9, 8.31, 11.4], [-1.95, 5.58, 11.35], [-3.9, 5.5, 11.36], [-5.85, 4.14, 12.75], [-1.95, 6.9, 12.75], [-3.9, 5.52, 14.13], [-1.95, 8.28, 14.13], [-3.9, 8.28, 14.13], [-1.95, 6.9, 15.51], [-5.85, 4.14, 15.51], [-3.9, 8.28, 16.89], [-1.95, 5.52, 16.89], [-3.9, 5.52, 16.89], [-5.85, 4.14, 18.26], [-1.95, 6.9, 18.26], [-3.9, 5.52, 19.64], [-1.95, 8.28, 19.64], [-3.9, 8.28, 19.64], [-1.95, 6.93, 21.09], [-5.86, 4.19, 20.94], [-3.87, 8.29, 22.35], [-1.94, 5.58, 22.43], [-3.89, 5.52, 22.43], [-1.89, 9.4, 23.54], [-1.85, 6.65, 23.93], [-3.81, 5.6, 25.17], [-1.93, 8.57, 25.22], [-3.87, 8.15, 24.99], [-5.85, 4.57, 26.07], [1.95, 4.44, 7.55], [0.0, 0.07, 8.63], [1.95, 3.03, 8.58], [0.0, 2.6, 8.45], [-5.85, 6.72, 9.87], [1.95, 3.96, 10.13], [0.0, 2.79, 11.4], [-5.85, 5.58, 11.35], [-3.9, 11.02, 11.36], [1.95, 4.14, 12.75], [-5.85, 6.9, 12.75], [0.0, 0.0, 14.13], [1.95, 2.76, 14.13], [0.0, 2.76, 14.13], [-5.85, 6.9, 15.51], [1.95, 4.14, 15.51], [0.0, 2.76, 16.89], [-5.85, 5.52, 16.89], [0.0, 0.0, 16.89], [1.95, 4.14, 18.26], [-5.85, 6.9, 18.26], [0.0, 0.0, 19.64], [1.95, 2.76, 19.64], [0.0, 2.76, 19.64], [-5.87, 6.93, 21.11], [1.97, 4.16, 20.96], [-0.04, 2.76, 22.33], [-5.85, 5.5, 22.43], [-3.92, 10.97, 22.46], [1.85, 3.95, 23.62], [-5.88, 6.6, 23.98], [3.78, 5.49, 25.18], [1.93, 2.79, 24.98], [-0.06, 2.51, 25.2], [2.01, 3.91, 26.34], [-1.95, 4.44, 7.55], [0.0, 5.59, 8.63], [-1.95, 3.03, 8.58], [0.0, 8.12, 8.45], [1.95, 6.72, 9.87], [-1.95, 3.96, 10.13], [-3.9, 2.79, 11.4], [1.95, 5.58, 11.35], [0.0, 5.5, 11.36], [-1.95, 4.14, 12.75], [-1.95, 1.38, 12.75], [0.0, 5.52, 14.13], [-1.95, 2.76, 14.13], [-3.9, 2.76, 14.13], [-1.95, 1.38, 15.51], [-1.95, 4.14, 15.51], [-3.9, 2.76, 16.89], [1.95, 5.52, 16.89], [0.0, 5.52, 16.89], [-1.95, 4.14, 18.26], [-1.95, 1.38, 18.26], [0.0, 5.52, 19.64], [-1.95, 2.76, 19.64], [-3.9, 2.76, 19.64], [-1.93, 1.39, 21.08], [-1.97, 4.13, 21.0], [-3.89, 2.75, 22.41], [1.93, 5.56, 22.39], [0.0, 5.45, 22.34], [-1.95, 3.95, 23.7], [1.87, 6.69, 23.92], [0.04, 5.52, 25.16], [-1.95, 2.95, 25.2], [0.0, 8.17, 25.29], [-1.88, 4.34, 26.36], [-5.29, 4.6, 47.72], [-2.61, 4.25, 48.45], [-1.68, 5.58, 46.13], [-2.71, 8.27, 46.07], [-5.55, 4.24, 43.84], [-2.67, 4.17, 43.84], [-1.67, 5.62, 41.6], [-2.69, 8.31, 41.6], [-5.55, 4.24, 39.37], [-2.67, 4.17, 39.36], [-1.67, 5.62, 37.12], [-2.69, 8.31, 37.13], [-5.55, 4.24, 34.89], [-2.67, 4.17, 34.89], [-1.67, 5.62, 32.65], [-2.69, 8.31, 32.65], [-1.69, 9.47, 30.2], [-2.74, 4.1, 30.53], [-1.48, 5.3, 28.39], [-2.76, 7.85, 28.14], [-1.38, 1.84, 47.72], [-6.51, 7.01, 48.45], [-5.58, 8.34, 46.13], [1.2, 5.51, 46.07], [-1.65, 1.48, 43.84], [-6.57, 6.93, 43.84], [-5.57, 8.38, 41.6], [1.21, 5.55, 41.6], [-1.65, 1.48, 39.37], [-6.57, 6.93, 39.36], [-5.57, 8.38, 37.12], [1.21, 5.55, 37.13], [-1.65, 1.48, 34.89], [-6.57, 6.93, 34.89], [-5.57, 8.38, 32.65], [1.21, 5.55, 32.65], [-1.42, 1.6, 30.64], [-6.45, 6.92, 30.29], [2.34, 3.4, 28.48], [1.26, 6.03, 28.32]], "relaxed_positions_A": [[-5.85, 4.44, 7.55], [-3.9, 5.59, 8.63], [-1.95, 8.55, 8.58], [-3.9, 8.12, 8.45], [-1.95, 6.72, 9.87], [-1.95, 9.48, 10.13], [-3.9, 8.31, 11.4], [-1.95, 5.58, 11.35], [-3.9, 5.5, 11.36], [-5.85, 4.14, 12.75], [-1.95, 6.9, 12.75], [-3.9, 5.52, 14.13], [-1.95, 8.28, 14.13], [-3.9, 8.28, 14.13], [-1.95, 6.9, 15.51], [-5.85, 4.14, 15.51], [-3.9, 8.28, 16.89], [-1.95, 5.52, 16.89], [-3.9, 5.52, 16.89], [-5.85, 4.14, 18.26], [-1.95, 6.9, 18.26], [-3.9, 5.52, 19.64], [-1.95, 8.28, 19.64], [-3.9, 8.28, 19.64], [-1.95, 6.93, 21.09], [-5.86, 4.18, 20.94], [-3.88, 8.29, 22.35], [-1.94, 5.57, 22.43], [-3.89, 5.51, 22.42], [-1.9, 9.4, 23.54], [-1.86, 6.65, 23.93], [-3.81, 5.59, 25.18], [-1.92, 8.56, 25.21], [-3.89, 8.15, 24.98], [-5.85, 4.56, 26.07], [1.95, 4.44, 7.55], [0.0, 0.07, 8.63], [1.95, 3.03, 8.58], [0.0, 2.6, 8.45], [-5.85, 6.72, 9.87], [1.95, 3.96, 10.13], [0.0, 2.79, 11.4], [-5.85, 5.58, 11.35], [-3.9, 11.02, 11.36], [1.95, 4.14, 12.75], [-5.85, 6.9, 12.75], [0.0, 0.0, 14.13], [1.95, 2.76, 14.13], [0.0, 2.76, 14.13], [-5.85, 6.9, 15.51], [1.95, 4.14, 15.51], [0.0, 2.76, 16.89], [-5.85, 5.52, 16.89], [0.0, 0.0, 16.89], [1.95, 4.14, 18.26], [-5.85, 6.9, 18.26], [0.0, 0.0, 19.64], [1.95, 2.76, 19.64], [0.0, 2.76, 19.64], [-5.87, 6.93, 21.1], [1.97, 4.16, 20.97], [-0.04, 2.75, 22.34], [-5.84, 5.5, 22.43], [-3.92, 10.97, 22.45], [1.85, 3.95, 23.63], [-5.88, 6.6, 23.98], [3.79, 5.48, 25.18], [1.94, 2.79, 24.98], [-0.06, 2.5, 25.19], [2.0, 3.92, 26.33], [-1.95, 4.44, 7.55], [0.0, 5.59, 8.63], [-1.95, 3.03, 8.58], [0.0, 8.12, 8.45], [1.95, 6.72, 9.87], [-1.95, 3.96, 10.13], [-3.9, 2.79, 11.4], [1.95, 5.58, 11.35], [0.0, 5.5, 11.36], [-1.95, 4.14, 12.75], [-1.95, 1.38, 12.75], [0.0, 5.52, 14.13], [-1.95, 2.76, 14.13], [-3.9, 2.76, 14.13], [-1.95, 1.38, 15.51], [-1.95, 4.14, 15.51], [-3.9, 2.76, 16.89], [1.95, 5.52, 16.89], [0.0, 5.52, 16.89], [-1.95, 4.14, 18.26], [-1.95, 1.38, 18.26], [0.0, 5.52, 19.64], [-1.95, 2.76, 19.64], [-3.9, 2.76, 19.64], [-1.94, 1.39, 21.07], [-1.97, 4.13, 20.99], [-3.88, 2.75, 22.41], [1.94, 5.55, 22.39], [-0.0, 5.45, 22.34], [-1.94, 3.95, 23.7], [1.88, 6.69, 23.92], [0.04, 5.5, 25.13], [-1.95, 2.94, 25.19], [0.0, 8.18, 25.26], [-1.87, 4.34, 26.35], [-5.27, 4.62, 47.68], [-2.59, 4.27, 48.42], [-1.66, 5.6, 46.1], [-2.69, 8.28, 46.04], [-5.53, 4.25, 43.81], [-2.65, 4.19, 43.81], [-1.65, 5.64, 41.57], [-2.67, 8.33, 41.57], [-5.53, 4.25, 39.33], [-2.65, 4.19, 39.33], [-1.65, 5.64, 37.09], [-2.67, 8.33, 37.09], [-5.53, 4.25, 34.85], [-2.65, 4.19, 34.85], [-1.65, 5.64, 32.61], [-2.67, 8.33, 32.61], [-1.67, 9.4, 30.13], [-2.72, 4.1, 30.52], [-1.43, 5.26, 28.38], [-2.8, 7.8, 28.12], [-1.36, 1.86, 47.68], [-6.49, 7.03, 48.42], [-5.56, 8.36, 46.1], [1.22, 5.52, 46.04], [-1.63, 1.49, 43.81], [-6.55, 6.95, 43.81], [-5.55, 8.39, 41.57], [1.23, 5.57, 41.57], [-1.63, 1.49, 39.33], [-6.55, 6.95, 39.33], [-5.55, 8.39, 37.09], [1.23, 5.57, 37.09], [-1.63, 1.49, 34.85], [-6.55, 6.95, 34.85], [-5.55, 8.39, 32.61], [1.23, 5.57, 32.61], [-1.35, 1.62, 30.66], [-6.42, 6.93, 30.25], [2.33, 3.48, 28.48], [1.28, 6.12, 28.28]], "largest_force_eV_per_A": 0.056}, "notes_on_the_results": {"warnings": ["SrTiO₃'s bare levels, and so the dipole, are those of its partly filled plane, and may be far from a real surface's. So may the line-up, where the crystals hardly bond."]}, "run_times": ["structure search with the learned potential PET-MAD and D3 (145 atoms): 444 s on 16 vCPUs (AMD EPYC).", "r²SCAN+rVV10 potentials and edges of a bulk crystal in our DFT code, 2 runs (4 to 5 atoms): 4 s each on 16 vCPUs (AMD EPYC).", "HSE06 band edges of a bulk crystal in our DFT code, 2 runs (4 to 5 atoms): 5 to 8 s each on 16 vCPUs (AMD EPYC, Intel Xeon).", "r²SCAN+rVV10 relaxation of a slab in our DFT code, 5 runs (40 to 145 atoms): 57 to 951 s each on 16 vCPUs (AMD EPYC, Intel Xeon).", "r²SCAN+rVV10 single point of a slab in our DFT code, 5 runs (40 to 145 atoms): 27 to 255 s each on 16 vCPUs (AMD EPYC)."]}